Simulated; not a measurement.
{"subject": "Diffusion of S in place of Al, with one Al vacancy, along the coincidence interface of Al3Sc(111) with N-terminated wurtzite AlN(000-1)", "series": ["Vacancies, alone or with a guest, diffusing along the coincidence interface of Al3Sc(111) with N-terminated wurtzite AlN(000-1), in which the moving element changes", "Diffusion of S in place of Al, with one Al vacancy, along interfaces of Al3Sc (L12), in which the liner or cap changes"], "method": "Plane-wave PAW r²SCAN, at a cutoff of 510 eV, with no spin–orbit coupling, zero-point energy, tunnelling or entropy. The periodic cell has 212 sites and one defect, 11.6 Å from its images. Its size is fixed, as are the atoms at its second interface, 16.5 Å away through the Al3Sc and 10.2 Å on the other side. The perfect crystal's cell has 108 sites, and meshes that are about as dense. A learned potential proposed the defect's forms and the hops between them, some of several atoms at once, from 4.5 Å into the Al3Sc, where heights are negative, to 1.0 Å beyond the interface. Any Al site of the AlN in that zone counted as the wire's do. The guest wasn't tried on the other sites of the AlN or inside that, where it may lie lower. An optimiser of ours then relaxed on r²SCAN's forces the forms that might be lowest, and the forms and saddles of the lowest routes, aiming at 0.03 eV/Å, on 4 k-points and with a Gaussian smearing of 0.25 eV. Those runs had no spin. It passed by those of the host's hops that the potential, corrected by the case's DFT results, put about 0.3 eV or more under their route's top. For some lesser hop it found only a path that stays under the route's top, and no saddle. Hops in which atoms pass from site to site in a ring round the cell, or that take an antisite about half its width from the rest of the defect, were left out. Each relaxed hop was traced from end to end, in steps that move no atom by more than about 1 Å, so a short one may have no points but its ends and its top. No frequencies were calculated. Each energy is a single point on 20 k-points, with a search for lower electronic states, extrapolated from a smearing of 0.15 eV. There the program solves a few k-points and interpolates to the rest, and the search's trials take a coarser mesh. The other methods are such single points on r²SCAN's deciding structures, on 20 k-points, scaled to their own volume of Al3Sc: PBEsol (480 eV, lengths × 0.9961) and RPBE (480 eV, lengths × 1.0128). Lengths, charges and moments are r²SCAN's. A route is a chain of hops that carries S on without end, at least partly along the named direction, and its migration barrier is its highest point over that defect's lowest form. A guest and its vacancy or extra atom travel together, within about half the cell's width, so routes on which they part are left out. Of the host's atoms only Al was sent from site to site, so forms and routes with antisites weren't sought, though any that turned up count. They could raise or lower the barrier. Each migration barrier counts from the lowest state in its own cell, so where the interface binds the mover it can have a higher one than the crystal and still carry more.", "known_errors": "In random cases without a gap, a second search, twice as hard and on another potential, changed the easiest direction's value by 0.03 eV on average (2% of the mean value), and by over 0.1 eV in 4 of 32, and the other direction's by 0.02 eV on average (1% of the mean value), and by over 0.1 eV in 3 of 32. In tests, mostly of metals' grain boundaries, a new search in a cell of about twice the area changed the easiest direction's value by 0.15 eV on average (8% of the mean value), and by over 0.1 eV in 7 of 12, and the other direction's by 0.13 eV on average (6% of the mean value), and by over 0.1 eV in 3 of 11. One ordered boundary or interface at 0 K isn't a real one, which is more disordered and has many routes. ", "lab_check": "This sort missed its lab check, of activation energies along wires' interfaces. Differences between liners or caps were off by 0.39 eV, or 128% of their measured size. Real liners and caps are often amorphous, and ours are crystals.", "clean_interface": {"method": "r²SCAN", "surface_cells_of_wire_and_partner": [4, 13], "angle_between_their_shortest_lattice_vectors_deg": 13.9, "wire_strain_percent": 0, "partner_principal_strains_percent": [3.2, 3.2], "wire_thickness_A": 16.5, "partner_thickness_A": 10.2, "wire_atoms_in_a_full_layer": 16, "wire_atoms_added_at_the_interface": 12, "wires_outer_layers": [{"atoms": 13, "spacing_from_the_partners_first_layer_A": 1.99}], "pairs_across_the_interface": {"Al-Al": {"shortest_A": 2.93}, "Al-N": {"shortest_A": 1.93, "within_2.3_A": {"pairs_per_nm2": 7.8, "mean_A": 1.95}}, "Sc-Al": {"shortest_A": 3.04, "within_3.49_A": {"pairs_per_nm2": 10.4, "mean_A": 3.22}}, "Sc-N": {"shortest_A": 2.09, "within_2.89_A": {"pairs_per_nm2": 3.5, "mean_A": 2.11}}}, "work_of_separation_J_m2": 3.52, "parted_face": "The faces keep the interface's own arrangement or number of atoms, so they aren't both perfect.", "work_of_adhesion_against_a_perfect_face_J_m2": 3.15, "work_of_parting_one_layer_within_the_wire_J_m2": 1.97, "found_by": "learned potentials' searches over translations and the number of the wire's formula units, with the lowest forms relaxed in r²SCAN. The orientation and termination were chosen, and the interface was kept sharp.", "antisites": "Unlike atoms of the wire have changed places beside the clean interface, so some may lie on the other element's sites. Sites here are named by their atoms in the clean cell. So a guest or vacancy in such an atom's place is really on the other sublattice, and its binding includes that antisite's removal, while the other element in its place restores the crystal's order."}, "in_the_perfect_crystal": [{"defect": "S in place of Al, with one Al vacancy", "searched": {"PET-MAD": {"starts": 32, "forms": 14, "paths": 42}, "r²SCAN": {"forms": 3, "paths": 3}}, "forms": [{"form": "A", "S": {"neighbours_A": {"Al": [2.57, 2.58, 2.66], "Sc": [2.76, 2.77, 2.85, 2.86]}, "next_atom_beyond_those_A": 3.38, "Voronoi_volume_A3": 18.8, "from_the_nearest_Al_site_A": 0.59, "Bader_charge_e": -1.63}, "emptiest_Al_site_before_it_was_emptied": {"neighbours_A": {"Sc": [2.89, 2.89, 2.89, 2.89], "Al": [2.89, 2.89, 2.89, 2.89, 2.89, 2.89, 2.89, 2.89]}, "next_atom_beyond_those_A": 4.09, "Voronoi_volume_A3": 17.1}, "nearest_atom_to_that_site_now_A": 2.48, "S_to_that_A": 2.48, "over_the_lowest_form_eV": {"r²SCAN": 0.0}}, {"form": "B", "S": {"neighbours_A": {"Al": [2.64, 2.64, 2.64, 2.65], "Sc": [2.78, 2.78, 2.83, 2.83]}, "next_atom_beyond_those_A": 3.35, "Voronoi_volume_A3": 16.9, "from_the_nearest_Al_site_A": 0.52, "Bader_charge_e": -1.7}, "emptiest_Al_site_before_it_was_emptied": {"neighbours_A": {"Sc": [2.89, 2.89, 2.89, 2.89], "Al": [2.89, 2.89, 2.89, 2.89, 2.89, 2.89, 2.89, 2.89]}, "next_atom_beyond_those_A": 4.09, "Voronoi_volume_A3": 17.1}, "nearest_atom_to_that_site_now_A": 2.85, "S_to_that_A": 4.1, "over_the_lowest_form_eV": {"r²SCAN": 0.63}}], "main_hops": [{"hop": 1, "between_forms": ["A", "A"], "atoms_that_move_A": [["S", 2.0]], "S_at_the_top": {"neighbours_A": {"Al": [2.42, 2.43], "Sc": [2.55, 2.56]}, "next_atom_beyond_those_A": 3.06, "Voronoi_volume_A3": 20.6, "Bader_charge_e": -1.56}, "top_over_its_two_ends_eV": {"r²SCAN": [0.39, 0.39]}, "top_over_the_lowest_form_eV": {"r²SCAN": 0.39}}, {"hop": 2, "between_forms": ["A", "B"], "atoms_that_move_A": [["Al", 2.94]], "Al_at_the_top": {"neighbours_A": {"Al": [2.51, 2.51, 2.78, 2.88], "Sc": [2.82, 2.82]}, "next_atom_beyond_those_A": 3.49, "Voronoi_volume_A3": 21.2, "Bader_charge_e": -0.81}, "top_over_its_two_ends_eV": {"r²SCAN": [1.4, 0.77]}, "top_over_the_lowest_form_eV": {"r²SCAN": 1.4}}], "lowest_route_in_any_direction": {"hops_in_a_repeat": 7, "repeat_A": 4.09, "highest_hop": 2, "migration_barrier_eV": {"r²SCAN": 1.4, "PBEsol": 1.35, "RPBE": 1.23}}}], "at_the_interface": [{"defect": "S in place of Al, with one Al vacancy", "searched": {"PET-MAD": {"starts": 292, "forms": 367, "paths": 556}, "r²SCAN": {"forms": 47, "paths": 21, "further_tops_looked_at": 20}}, "forms": [{"form": "A", "S": {"height_A": -1.69, "neighbours_A": {"Al": [2.28], "Sc": [2.45, 2.45, 2.51]}, "next_atom_beyond_those_A": 3.04, "Voronoi_volume_A3": 19.6, "from_the_nearest_Al_site_A": 1.43, "Bader_charge_e": -1.55}, "emptiest_Al_site_before_it_was_emptied": {"height_A": -3.43, "neighbours_A": {"Al": [2.69, 2.78, 2.79, 2.87, 2.89, 2.99, 3.22], "Sc": [2.72, 2.77, 3.12, 3.44]}, "next_atom_beyond_those_A": 3.89, "Voronoi_volume_A3": 18.3}, "nearest_atom_to_that_site_now_A": 2.25, "S_to_that_A": 2.25, "host_atoms_well_off_their_sites": 1, "over_the_lowest_form_eV": {"r²SCAN": 0.0}}, {"form": "B", "S": {"height_A": -1.7, "neighbours_A": {"Al": [2.28], "Sc": [2.44, 2.45, 2.51]}, "next_atom_beyond_those_A": 3.03, "Voronoi_volume_A3": 19.6, "from_the_nearest_Al_site_A": 1.41, "Bader_charge_e": -1.55}, "emptiest_Al_site_before_it_was_emptied": {"height_A": -3.42, "neighbours_A": {"Al": [2.68, 2.78, 2.8, 2.86, 2.89, 2.99, 3.18], "Sc": [2.72, 2.77, 3.12, 3.45]}, "next_atom_beyond_those_A": 3.9, "Voronoi_volume_A3": 18.3}, "nearest_atom_to_that_site_now_A": 2.23, "S_to_that_A": 2.23, "host_atoms_well_off_their_sites": 1, "over_the_lowest_form_eV": {"r²SCAN": 0.05}}, {"form": "C", "S": {"height_A": -1.88, "neighbours_A": {"Al": [2.26, 2.35, 2.41], "Sc": [2.59]}, "next_atom_beyond_those_A": 3.29, "Voronoi_volume_A3": 20.6, "from_the_nearest_Al_site_A": 1.49}, "emptiest_Al_site_before_it_was_emptied": {"height_A": -3.2, "neighbours_A": {"Al": [2.69, 2.86, 2.88, 2.88, 2.93, 2.93, 2.94, 2.99, 3.15], "Sc": [2.85, 2.94, 2.97]}, "next_atom_beyond_those_A": 4.04, "Voronoi_volume_A3": 17.4}, "nearest_atom_to_that_site_now_A": 2.75, "S_to_that_A": 2.75, "over_the_lowest_form_eV": {"r²SCAN": 1.05}}, {"form": "D", "S": {"height_A": -1.88, "neighbours_A": {"Al": [2.26, 2.36, 2.41], "Sc": [2.6]}, "next_atom_beyond_those_A": 3.29, "Voronoi_volume_A3": 20.6, "from_the_nearest_Al_site_A": 1.47}, "emptiest_Al_site_before_it_was_emptied": {"height_A": -3.2, "neighbours_A": {"Al": [2.69, 2.87, 2.88, 2.88, 2.91, 2.94, 2.94, 3.01, 3.15], "Sc": [2.85, 2.94, 2.97]}, "next_atom_beyond_those_A": 4.06, "Voronoi_volume_A3": 17.4}, "nearest_atom_to_that_site_now_A": 2.77, "S_to_that_A": 2.77, "over_the_lowest_form_eV": {"r²SCAN": 1.08}}, {"form": "E", "S": {"height_A": -1.49, "neighbours_A": {"Al": [2.36, 2.39, 2.69], "Sc": [2.53]}, "next_atom_beyond_those_A": 3.18, "Voronoi_volume_A3": 21.5, "from_the_nearest_Al_site_A": 1.13}, "emptiest_Al_site_before_it_was_emptied": {"height_A": -3.2, "neighbours_A": {"Al": [2.69, 2.86, 2.88, 2.88, 2.93, 2.93, 2.94, 2.99, 3.15], "Sc": [2.85, 2.94, 2.97]}, "next_atom_beyond_those_A": 4.04, "Voronoi_volume_A3": 17.4}, "nearest_atom_to_that_site_now_A": 1.98, "S_to_that_A": 1.98, "over_the_lowest_form_eV": {"r²SCAN": 1.32}}, {"form": "F", "S": {"height_A": -3.73, "neighbours_A": {"Al": [2.46, 2.67, 2.67, 3.06, 3.17], "Sc": [2.69, 2.72, 2.88]}, "next_atom_beyond_those_A": 3.42, "Voronoi_volume_A3": 18.8, "from_the_nearest_Al_site_A": 0.65, "Bader_charge_e": -1.63}, "emptiest_Al_site_before_it_was_emptied": {"height_A": -3.21, "neighbours_A": {"Al": [2.69, 2.87, 2.88, 2.88, 2.92, 2.93, 2.93, 3.02, 3.14], "Sc": [2.84, 2.94, 2.96]}, "next_atom_beyond_those_A": 4.05, "Voronoi_volume_A3": 17.4}, "nearest_atom_to_that_site_now_A": 2.5, "S_to_that_A": 2.56, "over_the_lowest_form_eV": {"r²SCAN": 1.41}}], "main_hops": [{"hop": 1, "between_forms": ["C", "F"], "atoms_that_move_A": [["S", 2.76]], "S_at_the_top": {"height_A": -2.94, "neighbours_A": {"Al": [2.34, 2.4, 2.87], "Sc": [2.48]}, "next_atom_beyond_those_A": 3.45, "Voronoi_volume_A3": 21.4}, "top_over_its_two_ends_eV": {"r²SCAN": [1.02, 0.66]}, "top_over_the_lowest_form_eV": {"r²SCAN": 2.07}}, {"hop": 2, "between_forms": ["one that isn't listed", "F"], "atoms_that_move_A": [["Al", 2.65]], "Al_at_the_top": {"height_A": -3.02, "neighbours_A": {"S": [2.28], "Al": [2.6, 2.82, 3.04], "Sc": [2.81]}, "next_atom_beyond_those_A": 3.12, "Voronoi_volume_A3": 21.6}, "top_over_the_lowest_form_eV": {"r²SCAN": 2.1}}, {"hop": 3, "between_forms": ["one that isn't listed", "C"], "atoms_that_move_A": [["Al", 2.65]], "Al_at_the_top": {"height_A": -1.73, "neighbours_A": {"S": [2.3], "Al": [2.48]}, "next_atom_beyond_those_A": 2.76, "Voronoi_volume_A3": 21.0}, "top_over_the_lowest_form_eV": {"r²SCAN": 2.15}}, {"hop": 4, "between_forms": ["E", "D"], "atoms_that_move_A": [["Al", 2.63]], "Al_at_the_top": {"height_A": -1.74, "neighbours_A": {"S": [2.3], "Al": [2.48]}, "next_atom_beyond_those_A": 2.76, "Voronoi_volume_A3": 21.0}, "top_over_its_two_ends_eV": {"r²SCAN": [0.84, 1.09]}, "top_over_the_lowest_form_eV": {"r²SCAN": 2.16}}], "lowest_route_along_[10-1]": {"hops_in_a_repeat": 25, "repeat_A": {"[10-1]": 5.78, "[-12-1]": 10.01}, "highest_hop": 4, "migration_barrier_eV": {"r²SCAN": 2.16, "PBEsol": 2.09, "RPBE": 1.82}}, "lowest_route_along_[-12-1]": {"hops_in_a_repeat": 25, "repeat_A": {"[10-1]": 5.78, "[-12-1]": 10.01}, "highest_hop": 4, "migration_barrier_eV": {"r²SCAN": 2.16, "PBEsol": 2.09, "RPBE": 1.82}}}], "result": {"in the perfect crystal": {"migration_barrier_eV": {"r²SCAN": 1.4, "PBEsol": 1.35, "RPBE": 1.23}}, "along [10-1]": {"migration_barrier_eV": {"r²SCAN": 2.16, "PBEsol": 2.09, "RPBE": 1.82}}, "along [-12-1]": {"migration_barrier_eV": {"r²SCAN": 2.16, "PBEsol": 2.09, "RPBE": 1.82}}, "segregation_energy_eV_negative_if_bound": {"r²SCAN": -2.54, "PBEsol": -2.18, "RPBE": -2.09}, "easiest_top_over_the_lowest_state_in_the_perfect_crystal_eV": {"r²SCAN": -0.38, "PBEsol": -0.08, "RPBE": -0.26}, "easiest_direction_less_the_perfect_crystal_eV": {"r²SCAN": 0.76, "PBEsol": 0.74, "RPBE": 0.59}, "agreement": "The methods agree on the sign. In r²SCAN, PBEsol and RPBE the migration barrier is higher along the interface. They span 0.17 eV, or 22% of the largest.", "with_the_segregation_energy_counted": {"about": "That difference plus the segregation energy is the change in the activation energy of the flux that this defect carries, while it's dilute and in equilibrium with the perfect crystal. A strongly bound one soon fills its sites, and then gains less. Another defect may carry more.", "easiest_direction_less_the_perfect_crystal_eV": {"r²SCAN": -1.78, "PBEsol": -1.43, "RPBE": -1.49}, "agreement": "The methods agree on the sign. In r²SCAN, PBEsol and RPBE that flux has a lower activation energy along the interface. They span 0.35 eV, or 20% of the largest."}, "log10_rates": {"about": "The common logarithm of (kT/h) exp(−E/kT), per second, with that migration barrier as E. The prefactor is assumed, and entropies and correlation are left out, so it may be off by a few powers of ten. It's for a defect that is already there.", "at_100_C": {"easiest direction": {"r²SCAN": -16.3, "PBEsol": -15.3, "RPBE": -11.7, "spread": 4.6}, "perfect crystal": {"r²SCAN": -6.0, "PBEsol": -5.3, "RPBE": -3.7, "spread": 2.3}}, "at_400_C": {"easiest direction": {"r²SCAN": -3.0, "PBEsol": -2.5, "RPBE": -0.5, "spread": 2.5}, "perfect crystal": {"r²SCAN": 2.7, "PBEsol": 3.0, "RPBE": 3.9, "spread": 1.2}}}}, "structures": {"of": "S in place of Al, with one Al vacancy, at the interface, relaxed in r²SCAN", "cell_A": [[11.5584, 0.0, 0.0], [-5.7792, 10.0099, 0.0], [0.4357, -1.8215, 26.6868]], "interface_at_z_A": 13.34, "symbols": "Sc Sc Sc Sc N N N N N N N N N N N N N Al Al Al Al Al Al Al Al Al Al Al Al Al Al Al Al Al Al Al Al Al Al Al Al Al Sc Sc Sc Sc Sc Sc Sc Sc Sc Sc Sc Sc Sc Sc Sc Sc Sc Sc Sc Sc N N N N N N N N N N N N N N N N N N N N N N N N N N N N N N N N N N N N N N N Sc Sc Sc Al Al Al Al Al Al Al Al Al Al Al Al Al Al Al Al Al Al Al Al Al Al Al Al Al Al Al Al Al Al Al Al Al Al Al Al Al Al Al Al Al Al Al Al Al Al Al Al Al Al Al Al Al Al Al Al Al Al Al Al Al Al Al Al Al Al Al Al Al Al Al Al Al Al Al Al Al Al Al Al Al Al Al Al Al Al Al Al Al Al Al Al Al Al Al Al Al Al Al Al Al Al Al Al Al Al S", "lowest_form_A": [[6.59, 7.03, 24.88], [9.44, 2.07, 24.97], [0.8, 7.12, 24.88], [3.61, 2.07, 24.88], [-2.54, 3.92, 21.59], [6.77, 6.24, 21.71], [5.93, 3.16, 21.63], [4.52, 8.52, 21.63], [3.68, 5.42, 21.63], [2.84, 2.34, 21.71], [8.09, 0.8, 21.59], [1.43, 7.7, 21.7], [0.59, 4.61, 21.64], [-0.29, 1.55, 21.59], [5.02, 0.04, 21.64], [-1.65, 6.96, 21.65], [1.9, -0.73, 21.65], [2.22, -0.42, 24.78], [-2.12, 7.07, 24.79], [10.94, -0.4, 24.85], [-0.71, 4.6, 24.86], [0.74, 2.11, 24.89], [7.99, 4.53, 24.89], [8.05, -0.42, 24.88], [3.72, 7.06, 24.82], [5.12, -0.43, 24.79], [5.08, 4.54, 24.82], [6.55, 2.02, 24.86], [2.21, 4.63, 24.82], [9.46, 2.09, 21.52], [7.25, 4.42, 22.26], [6.34, 1.36, 22.24], [4.95, 6.73, 22.24], [4.17, 3.67, 22.25], [3.24, 0.52, 22.24], [8.54, -0.99, 22.25], [1.92, 5.88, 22.25], [1.03, 2.83, 22.27], [0.09, -0.24, 22.24], [-0.34, 8.26, 22.24], [-1.17, 5.15, 22.24], [-3.41, 7.49, 22.24], [-2.56, 7.26, 0.59], [0.38, 2.27, 0.59], [3.25, 7.25, 0.59], [6.14, 2.21, 0.59], [0.37, 5.61, 2.94], [3.26, 0.59, 2.93], [6.14, 5.59, 2.94], [9.05, 0.58, 2.92], [3.28, 3.94, 5.34], [0.37, 8.95, 5.33], [9.04, 3.95, 5.36], [6.16, 8.94, 5.28], [6.22, 2.29, 7.64], [3.25, 7.31, 7.76], [0.4, 2.34, 7.66], [-2.51, 7.29, 7.74], [9.04, 0.59, 10.02], [6.26, 5.76, 10.15], [2.96, 0.43, 12.04], [0.42, 5.54, 10.09], [9.43, 2.05, 14.35], [7.23, 4.35, 14.3], [6.33, 1.18, 14.42], [4.99, 6.65, 14.36], [4.1, 3.6, 14.21], [3.17, 0.5, 14.23], [8.5, -1.0, 14.31], [1.88, 5.95, 14.31], [0.96, 2.84, 14.26], [0.09, -0.26, 14.39], [-0.31, 8.32, 14.32], [-1.2, 5.17, 14.32], [-3.44, 7.42, 14.26], [-2.55, 3.86, 16.78], [6.78, 6.18, 16.74], [5.88, 3.1, 16.71], [4.53, 8.47, 16.76], [3.66, 5.39, 16.74], [2.78, 2.32, 16.69], [8.14, 0.79, 16.83], [1.44, 7.71, 16.78], [0.57, 4.64, 16.73], [-0.34, 1.57, 16.78], [4.95, 0.02, 16.82], [-1.66, 6.96, 16.72], [1.89, -0.77, 16.74], [9.46, 2.09, 19.33], [7.21, 4.42, 19.17], [6.31, 1.32, 19.17], [5.0, 6.7, 19.19], [4.12, 3.61, 19.18], [3.21, 0.55, 19.21], [8.54, -1.04, 19.2], [1.89, 5.92, 19.2], [1.05, 2.85, 19.18], [0.12, -0.26, 19.16], [-0.33, 8.24, 19.21], [-1.19, 5.18, 19.17], [-3.44, 7.46, 19.2], [4.14, 3.73, 12.07], [0.52, 9.56, 12.65], [0.1, -0.53, 12.31], [-1.1, 9.75, 0.55], [0.34, 7.26, 0.53], [-3.97, 9.76, 0.54], [1.79, 4.77, 0.55], [3.25, 2.24, 0.55], [-1.09, 4.77, 0.58], [4.71, 9.76, 0.53], [6.12, 7.23, 0.55], [1.83, 9.75, 0.55], [7.56, 4.73, 0.58], [9.04, 2.23, 0.58], [4.69, 4.73, 0.53], [1.82, 8.1, 2.95], [3.25, 5.6, 2.96], [-1.08, 8.1, 2.95], [4.7, 3.08, 2.95], [6.15, 0.58, 2.94], [1.82, 3.1, 2.94], [-3.97, 8.09, 2.94], [-2.53, 5.6, 2.97], [4.7, 8.09, 2.94], [-1.07, 3.1, 2.96], [0.38, 0.59, 2.93], [7.6, 3.09, 2.96], [4.71, 6.44, 5.34], [6.15, 3.96, 5.33], [1.82, 6.45, 5.34], [7.61, 1.43, 5.29], [3.27, 8.94, 5.31], [4.72, 1.44, 5.32], [-1.06, 6.46, 5.34], [0.39, 3.97, 5.32], [7.6, 6.44, 5.33], [1.83, 1.44, 5.32], [-2.51, 8.94, 5.32], [10.5, 1.44, 5.31], [7.6, 4.8, 7.77], [9.08, 2.29, 7.69], [4.73, 4.76, 7.78], [10.53, -0.2, 7.65], [6.17, 7.33, 7.7], [7.63, -0.21, 7.63], [1.84, 4.81, 7.7], [3.32, 2.23, 7.75], [-1.05, 4.81, 7.72], [4.67, -0.18, 7.78], [0.36, 7.33, 7.76], [1.86, -0.18, 7.65], [-1.05, 3.1, 10.09], [0.53, 0.74, 9.93], [7.63, 3.09, 10.15], [-3.93, 8.42, 10.02], [-2.45, 5.66, 10.17], [4.76, 8.23, 10.01], [6.16, 0.58, 9.87], [2.07, 3.1, 10.02], [1.69, 8.13, 10.26], [3.34, 5.65, 10.12], [-1.15, 8.17, 10.33], [-2.54, 3.86, 14.84], [6.77, 6.14, 14.84], [5.88, 3.02, 14.77], [4.52, 8.46, 14.85], [3.66, 5.38, 14.84], [2.76, 2.31, 14.76], [8.09, 0.79, 14.9], [1.41, 7.73, 14.89], [0.57, 4.65, 14.82], [-0.35, 1.54, 14.86], [4.91, 0.04, 14.94], [-1.62, 6.99, 14.78], [1.89, -0.78, 14.83], [9.46, 2.08, 17.34], [7.21, 4.39, 17.26], [6.31, 1.31, 17.25], [5.0, 6.68, 17.28], [4.11, 3.6, 17.27], [3.19, 0.54, 17.31], [8.55, -1.03, 17.31], [1.89, 5.92, 17.3], [1.03, 2.85, 17.27], [0.11, -0.26, 17.25], [-0.35, 8.23, 17.3], [-1.2, 5.17, 17.26], [-3.44, 7.45, 17.29], [-2.57, 3.99, 19.68], [6.77, 6.21, 19.76], [5.9, 3.12, 19.73], [4.54, 8.49, 19.74], [3.67, 5.41, 19.73], [2.82, 2.34, 19.77], [8.04, 0.73, 19.68], [1.43, 7.69, 19.77], [0.57, 4.63, 19.74], [-0.22, 1.53, 19.68], [4.99, 0.03, 19.73], [-1.66, 6.96, 19.74], [1.89, -0.76, 19.74], [3.19, 8.87, 12.37], [7.52, 4.49, 12.4], [4.84, 6.68, 12.42], [-1.19, 4.91, 12.41], [-3.54, 7.28, 12.34], [0.77, 2.72, 12.31], [9.35, 2.18, 12.41], [1.87, 6.18, 12.4], [5.11, 1.53, 11.66]], "top_of_the_easiest_route_A": [[6.59, 7.03, 24.88], [9.44, 2.07, 24.97], [0.8, 7.12, 24.88], [3.61, 2.07, 24.88], [-2.54, 3.92, 21.59], [6.77, 6.24, 21.71], [5.93, 3.16, 21.63], [4.52, 8.52, 21.63], [3.68, 5.42, 21.63], [2.84, 2.34, 21.71], [8.09, 0.8, 21.59], [1.43, 7.7, 21.7], [0.59, 4.61, 21.64], [-0.29, 1.55, 21.59], [5.02, 0.04, 21.64], [-1.65, 6.96, 21.65], [1.9, -0.73, 21.65], [2.22, -0.42, 24.78], [-2.12, 7.07, 24.79], [10.94, -0.4, 24.85], [-0.71, 4.6, 24.86], [0.74, 2.11, 24.89], [7.99, 4.53, 24.89], [8.05, -0.42, 24.88], [3.72, 7.06, 24.82], [5.12, -0.43, 24.79], [5.08, 4.54, 24.82], [6.55, 2.02, 24.86], [2.21, 4.63, 24.82], [9.46, 2.09, 21.52], [7.25, 4.42, 22.26], [6.34, 1.36, 22.24], [4.95, 6.73, 22.24], [4.17, 3.67, 22.25], [3.24, 0.52, 22.24], [8.54, -0.99, 22.25], [1.92, 5.88, 22.25], [1.03, 2.83, 22.27], [0.09, -0.24, 22.24], [-0.34, 8.26, 22.24], [-1.17, 5.15, 22.24], [-3.41, 7.49, 22.24], [-2.56, 7.23, 0.58], [0.38, 2.24, 0.57], [3.25, 7.22, 0.58], [6.15, 2.18, 0.58], [0.38, 5.57, 2.91], [3.26, 0.55, 2.91], [6.14, 5.55, 2.92], [9.05, 0.54, 2.91], [3.28, 3.88, 5.26], [0.39, 8.87, 5.28], [9.05, 3.86, 5.32], [6.16, 8.88, 5.28], [6.25, 2.16, 7.68], [3.28, 7.21, 7.71], [0.43, 2.26, 7.6], [-2.56, 7.18, 7.65], [8.92, 0.46, 10.07], [6.35, 5.7, 10.09], [3.2, 0.54, 12.05], [0.48, 5.35, 10.05], [9.42, 2.09, 14.27], [7.21, 4.4, 14.31], [6.35, 1.33, 14.31], [5.0, 6.7, 14.39], [4.07, 3.64, 14.39], [3.22, 0.56, 14.21], [8.56, -0.98, 14.38], [1.88, 5.94, 14.33], [0.96, 2.86, 14.3], [0.09, -0.23, 14.4], [-0.33, 8.27, 14.36], [-1.25, 5.19, 14.55], [-3.48, 7.48, 14.38], [-2.59, 3.85, 16.8], [6.78, 6.2, 16.78], [5.88, 3.13, 16.76], [4.55, 8.5, 16.8], [3.66, 5.43, 16.8], [2.77, 2.33, 16.74], [8.11, 0.81, 16.79], [1.44, 7.73, 16.78], [0.59, 4.65, 16.76], [-0.36, 1.59, 16.79], [4.99, 0.06, 16.74], [-1.68, 7.02, 16.79], [1.9, -0.72, 16.76], [9.45, 2.09, 19.34], [7.21, 4.44, 19.2], [6.31, 1.33, 19.18], [5.0, 6.71, 19.22], [4.12, 3.63, 19.19], [3.23, 0.55, 19.21], [8.54, -1.02, 19.2], [1.89, 5.94, 19.22], [1.05, 2.85, 19.19], [0.12, -0.25, 19.18], [-0.32, 8.26, 19.21], [-1.2, 5.19, 19.15], [-3.45, 7.48, 19.22], [3.84, 3.79, 12.32], [-0.03, 8.35, 12.3], [0.07, -0.48, 12.32], [-1.1, 9.72, 0.54], [0.34, 7.23, 0.52], [-3.97, 9.74, 0.53], [1.79, 4.74, 0.54], [3.25, 2.21, 0.53], [-1.09, 4.74, 0.57], [4.71, 9.73, 0.52], [6.12, 7.2, 0.54], [1.83, 9.72, 0.54], [7.56, 4.71, 0.58], [9.05, 2.21, 0.57], [4.69, 4.71, 0.52], [1.82, 8.05, 2.92], [3.26, 5.56, 2.92], [-1.08, 8.06, 2.92], [4.71, 3.04, 2.92], [6.16, 0.54, 2.92], [1.82, 3.06, 2.91], [-3.97, 8.05, 2.92], [-2.53, 5.55, 2.94], [4.7, 8.05, 2.92], [-1.07, 3.05, 2.94], [0.38, 0.55, 2.92], [7.6, 3.04, 2.94], [4.72, 6.38, 5.31], [6.17, 3.88, 5.31], [1.83, 6.38, 5.3], [7.62, 1.36, 5.3], [3.28, 8.87, 5.3], [4.74, 1.37, 5.29], [-1.06, 6.37, 5.3], [0.39, 3.89, 5.27], [7.59, 6.37, 5.29], [1.83, 1.38, 5.26], [-2.51, 8.88, 5.28], [10.49, 1.37, 5.3], [7.64, 4.69, 7.71], [9.11, 2.24, 7.78], [4.78, 4.69, 7.66], [10.51, -0.24, 7.67], [6.18, 7.26, 7.69], [7.59, -0.34, 7.68], [1.9, 4.67, 7.67], [3.35, 2.17, 7.62], [-1.04, 4.7, 7.66], [4.67, -0.31, 7.66], [0.35, 7.17, 7.67], [1.87, -0.23, 7.64], [0.48, 0.72, 9.9], [7.63, 3.02, 10.23], [-3.96, 8.4, 10.0], [-1.83, 5.91, 11.61], [4.74, 8.12, 10.06], [4.8, 2.9, 9.91], [5.96, 0.31, 10.05], [2.16, 2.9, 9.96], [1.75, 7.95, 10.06], [3.42, 5.49, 10.05], [-1.21, 7.99, 9.89], [-2.55, 3.91, 14.86], [6.77, 6.2, 14.89], [5.86, 3.13, 14.85], [4.55, 8.49, 14.91], [3.64, 5.44, 14.9], [2.75, 2.33, 14.84], [8.11, 0.81, 14.87], [1.44, 7.73, 14.89], [0.51, 4.68, 14.83], [-0.36, 1.58, 14.86], [4.99, 0.05, 14.83], [-1.67, 6.96, 14.86], [1.89, -0.72, 14.86], [9.43, 2.09, 17.35], [7.21, 4.41, 17.3], [6.31, 1.34, 17.28], [5.0, 6.7, 17.32], [4.1, 3.62, 17.28], [3.22, 0.56, 17.31], [8.54, -1.01, 17.3], [1.88, 5.94, 17.32], [1.01, 2.87, 17.29], [0.11, -0.23, 17.27], [-0.34, 8.27, 17.29], [-1.22, 5.19, 17.19], [-3.44, 7.49, 17.31], [-2.57, 4.0, 19.67], [6.77, 6.23, 19.77], [5.9, 3.14, 19.74], [4.54, 8.5, 19.74], [3.67, 5.42, 19.73], [2.82, 2.35, 19.77], [8.04, 0.74, 19.69], [1.43, 7.71, 19.77], [0.56, 4.64, 19.73], [-0.22, 1.54, 19.68], [5.0, 0.04, 19.74], [-1.66, 6.97, 19.72], [1.9, -0.74, 19.74], [2.98, 8.83, 12.43], [6.9, 4.41, 12.44], [4.84, 6.62, 12.44], [-3.46, 7.56, 12.48], [6.2, 1.57, 12.37], [0.94, 2.59, 12.38], [9.5, 1.87, 12.37], [2.04, 6.22, 12.4], [-0.95, 3.79, 11.54]]}, "run_times": ["search for forms and paths on the learned potential PET-MAD (211 atoms): 12,060 s on 16 vCPUs (AMD EPYC).", "r²SCAN relaxations of forms, paths and saddles in the DFT code, 17 runs (211 atoms): 17 to 204 s each on one H100.", "force constants on the learned potential PET-MAD, from which DFT's optimiser starts, 15 runs (211 atoms): 71 to 556 s each on 8 vCPUs (AMD EPYC, Intel Xeon).", "search for forms and paths on the learned potential PET-MAD, 10 runs (107 to 211 atoms): 3 to 574 s each on 8 vCPUs (AMD EPYC, Intel Xeon).", "r²SCAN single point, with a search for lower electronic states, in the DFT code, 11 runs (211 to 212 atoms): 37 to 45 s each on one H100.", "PBEsol stresses of the perfect crystal, for its lattice, in the DFT code (4 atoms): 5 s on 16 vCPUs (AMD EPYC).", "PBEsol single point, with a search for lower electronic states, in the DFT code, 5 runs (211 to 212 atoms): 22 to 26 s each on one H100.", "RPBE stresses of the perfect crystal, for its lattice, in the DFT code (4 atoms): 5 s on 16 vCPUs (AMD EPYC).", "RPBE single point, with a search for lower electronic states, in the DFT code, 5 runs (211 to 212 atoms): 24 to 28 s each on one H100.", "r²SCAN relaxations of forms, paths and saddles in the DFT code, 6 runs (107 atoms): 218 to 729 s each on 8 vCPUs (AMD EPYC, Intel Xeon).", "r²SCAN single point, with a search for lower electronic states, in the DFT code, 5 runs (107 to 108 atoms): 394 to 781 s each on 8 vCPUs (AMD EPYC, Intel Xeon).", "PBEsol single point, with a search for lower electronic states, in the DFT code, 3 runs (107 to 108 atoms): 115 to 328 s each on 8 vCPUs (AMD EPYC, Intel Xeon).", "RPBE single point, with a search for lower electronic states, in the DFT code, 3 runs (107 to 108 atoms): 113 to 156 s each on 8 vCPUs (AMD EPYC, Intel Xeon)."]}